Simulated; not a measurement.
{"series": "Single impacts of Ar on bare TiN(100), along the normal, aimed at point 2 of an evenly scattered sequence", "what_changes": "the impact's energy", "about": "These values are gathered from the members' own records, and the series may have further members that aren't given here. A pair of members is compared in the methods that have both. The methods disagree on it if two put it in opposite orders, each by more than any stated margin, and it's otherwise too close to tell if one is within that margin. Signs are counted likewise. A percentage is null where the mean size is within the margin. Agreement between methods doesn't show that they're right.", "quantities": [{"quantity": "the share of its energy that the projectile takes away, in %", "methods_and_checks": ["Each value is from one trajectory of a neutral atom into a slab at rest, by Born–Oppenheimer dynamics in VASP in the functional that is named. It hasn't been checked against measurements. The periodic cells are small, which can change what leaves and the damage. Such cells were tested against much larger ones with Ar, on a learned potential. Where either cell lost an atom off its top, both lost as many in about 70%. The counts of broken bonds differed by 28% of their mean. Bonds are judged by distance."], "members": [{"member": "25 eV", "note": "In r²SCAN: The Ar is reflected, and keeps 4.00 eV (16.0% of its energy). Nothing else leaves within 424 fs. No bond is left broken or new.", "r²SCAN": 16.0}, {"member": "50 eV", "note": "In r²SCAN: The Ar is reflected, and keeps 9.11 eV (18.2% of its energy). Nothing else leaves within 401 fs. No bond is left broken or new.", "r²SCAN": 18.2}]}, {"quantity": "the projectile's greatest depth beneath the host's highest atom, in Å", "methods_and_checks": ["Each value is from one trajectory of a neutral atom into a slab at rest, by Born–Oppenheimer dynamics in VASP in the functional that is named. It hasn't been checked against measurements."], "members": [{"member": "25 eV", "r²SCAN": -0.54}, {"member": "50 eV", "r²SCAN": 1.0}]}, {"quantity": "the greatest kinetic energy of any of the slab's atoms, in eV", "methods_and_checks": ["Each value is from one trajectory of a neutral atom into a slab at rest, by Born–Oppenheimer dynamics in VASP in the functional that is named. It hasn't been checked against measurements."], "members": [{"member": "25 eV", "r²SCAN": 4.99}, {"member": "50 eV", "r²SCAN": 8.45}]}, {"quantity": "the potential energy at the step with the greatest force on the projectile, in eV", "methods_and_checks": ["Single points in VASP on structures from one r²SCAN trajectory for each member, counted from the slab at rest and the projectile far away. All the methods share those structures, and what an impact leaves is partly chance, so their agreement doesn't make a jump between members a trend. No such energy has been checked against a measurement."], "members": [{"member": "25 eV", "r²SCAN": 14.74, "r²SCAN+rVV10": 14.52, "PBEsol": 13.81, "RPBE": 15.47}, {"member": "50 eV", "r²SCAN": 22.59, "r²SCAN+rVV10": 22.36, "PBEsol": 21.22, "RPBE": 23.28}], "agreement": {"margin": 0.2, "all methods": {"on_each_member's_sign": {"agree": 2, "disagree": 0}, "on_each_pair's_order": {"agree": 1, "disagree": 0}}, "r²SCAN+rVV10 against r²SCAN": {"on_each_member's_sign": {"agree": 2, "disagree": 0}, "on_each_pair's_order": {"agree": 1, "disagree": 0}, "mean_difference": -0.225, "mean_absolute_difference_as_percent_of_the_mean_size": 1.2, "mean_absolute_difference_in_changes_between_members_as_percent_of_their_mean_size": 0.1}, "PBEsol against r²SCAN": {"on_each_member's_sign": {"agree": 2, "disagree": 0}, "on_each_pair's_order": {"agree": 1, "disagree": 0}, "mean_difference": -1.15, "mean_absolute_difference_as_percent_of_the_mean_size": 6.2, "mean_absolute_difference_in_changes_between_members_as_percent_of_their_mean_size": 5.6}, "RPBE against r²SCAN": {"on_each_member's_sign": {"agree": 2, "disagree": 0}, "on_each_pair's_order": {"agree": 1, "disagree": 0}, "mean_difference": 0.71, "mean_absolute_difference_as_percent_of_the_mean_size": 3.8, "mean_absolute_difference_in_changes_between_members_as_percent_of_their_mean_size": 0.5}}}]}